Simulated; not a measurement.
{"series": "Thermal ALD from Rh(CH2CHCH2)(CO)2 and CH3OH", "what_changes": "the film or its face", "about": "These values are gathered from the members' own records, and the series may have further members that aren't given here. A pair of members is compared in the methods that have both. The methods disagree on it if two put it in opposite orders, each by more than any stated margin, and it's otherwise too close to tell if one is within that margin. Signs are counted likewise. A percentage is null where the mean size is within the margin. Agreement between methods doesn't show that they're right.", "quantities": [{"quantity": "the lowest temperature at which the precursor by itself goes on depositing its metal, or a carbide, nitride, oxide or phosphide of it, in K", "methods_and_checks": ["Our own mean-field simulations of thermal ALD on one face of the film, every 25 °C from 50 to 650 °C, with rate constants from plane-wave DFT: rev-vdW-DF2's structures and vibrations, and each functional's single points. Doses are 10 Pa of the precursor for 2 s and 100 Pa of each co-reactant for 10 s. optB88-vdW is close kin to rev-vdW-DF2, and RPBE has no dispersion, which can give a molecule a false barrier to landing. The model has only the film's own surface and buries free carbon only where a quantity says so, so it can miss the decomposition that ends a real window. It assumes that by-products never return, so that an uphill cycle can run, that a dose of Si or B limits itself, and that just one layer of a compound film can react in a cycle, and mixes freely. It also assumes that H and a co-reactant's own species don't crowd the precursor's, though in DFT's layers they do. Many windows rest on that, so a note gives rev-vdW-DF2's value with shared crowding where it differs. Each cycle has its own list of steps, whose choice can change a carbon-bearing precursor's growth hundreds of times, and decide whether there is any. A full layer can jam, since a step's products need their whole size in it, which can give a false lack of growth. Growth can be very sensitive to those sizes: making one residue 7% smaller cut one cycle's a hundredfold, and giving fragments that differ only in H their own sizes, in place of one, moved some onsets by over 200 K, in several functionals alike. Growth counts as the film's where it's near its composition, the precursor doesn't go on depositing with its residues, and no one foreign solid stays favoured, with over one atom a nm² of its foreign elements on the face, through all the doses (in unlimited growth, the precursor's) of the last cycle, or of most of the last ones where they swing. One usually is after some dose, so a real film may be impure. Growth doesn't count as self-limited where a longer dose of the precursor, or of a co-reactant with Al or Zn, was found to raise the deposit steeply, to several layers. All four functionals put every checked deposition from a halide, a carbonyl or RuO4 too far uphill, by about half of its enthalpy's mean size, so a lack of growth, or etching, may be false even where they agree. This model missed our pass mark against published processes (70% of each outcome right, and temperatures within 50 K, better than guessing their median and 75% in order). So did an earlier version, whose cases guided its changes. It ran at its own doses, on flat faces, and is fitted to no case, but wasn't built blind to any. Growth counted, self-limited or not, at any temperature that the paper tried, unless one foreign solid stayed favoured. The figures are rev-vdW-DF2's. Its new cases are too few for a pass. Of 6 processes that grew the metal, it grew it in 3, but all of those are just old cases with one more dose. In 6 that grew an oxide or a nitride, it grew no metal, but nothing else either. For 7 precursors, its temperatures of decomposition were a mean 219 K from the published ones (42% of the absolute temperature; +162 K with its sign), or 120 K (23%; +40 K) if their carbon can become graphite, against 85 K for guessing their median. Many of the published ones are only upper bounds, and one is disputed. On the old cases, which are no test of the changes, it grew the metal in 19 of the 24 that did (RPBE in 4, and rev-vdW-DF2 in 2 if every adsorbate crowds every other), and wrongly in 3 of the 11 that didn't. It was off by 78 K (16%; +58 K) in 18 lowest reported temperatures of growth, against 47 K for guessing, and by 267 K (50%; +255 K) in 8 of decomposition, or 126 K (24%; +37 K) with graphite, against 86 K. Temperatures outside 50 to 650 °C count as those ends, and without graphite 9 of the 15 precursors didn't decompose below 650 °C. Most of the processes that grew the metal burn the ligands of Ru, Rh or Ir, and none confirms the model's growth from a chloride, or of a silicide or an aluminide. The model also missed our pass mark on published processes for Co, Cu, Ni, Pt, W and four nitrides, with no silicide or aluminide among them. They were listed beforehand, but the model was then changed after runs on closely related cycles, and a few weren't calculated. In rev-vdW-DF2 it grew the metal in 13 of 15 that did (7 if every adsorbate crowds every other, and 4 in RPBE), though two of those were only a Cu precursor's own decomposition. The count stayed at 13 until more of nitrogen's steps were added, which made it 14, but that came after these results had been seen, so the gain is no test. It grew the metal in just 2 of 12 more that had been set aside as poorer tests. It grew a conducting nitride in 2 of 10 that did, and only from 450 °C. Of 28 that gave an oxide, another nitride or nothing, it wrongly grew the conductor in 11 (4 with that crowding), and nothing in 14. With O₂ or O₃ as the only co-reactant, all 12 processes of Co, Cu, Ni and W really gave oxides, but it gave the metal in 7. It was off by a mean 122 K (23% of the absolute temperature; +89 K with its sign) in 11 lowest reported temperatures of growth, most of all on the nitrides, against 79 K for guessing their median. In 11 temperatures of decomposition, many only bounds and none on Cu or Ni, it was off by 264 K (51%; +264 K), or 135 K (26%; +84 K) with graphite, against 66 K. Those figures count as 650 °C the 2 that didn't grow below that, and the 7 that didn't decompose (1 with graphite)."], "members": [{"member": "Rh(100)", "note": "No temperature can be given in rev-vdW-DF2, r²SCAN+rVV10, optB88-vdW and RPBE. The precursor's carbon has no sink in the model's main runs, so any that stays shuts the face, and limits the growth by assumption. A lack of deposition by the precursor alone, or a window's upper end, is therefore no sign that it's stable. In the other limit, if its carbon can also become graphite with no barrier, which may be too easy, the precursor alone first goes on depositing at 175 °C in rev-vdW-DF2. Only bare C atoms and chains become graphite, so any other fragments can jam the face, and delay that by over 100 K. Near or below the simulated amounts of C*, DFT's layers rebuild the face or react, so their saturation is unsure, and a real face may go on reacting."}, {"member": "Rh(111)", "note": "With shared crowding, 473 K. The precursor's carbon has no sink in the model's main runs, so any that stays shuts the face, and limits the growth by assumption. A lack of deposition by the precursor alone, or a window's upper end, is therefore no sign that it's stable. In the other limit, if its carbon can also become graphite with no barrier, which may be too easy, the precursor alone first goes on depositing at 200 °C in rev-vdW-DF2. Only bare C atoms and chains become graphite, so any other fragments can jam the face, and delay that by over 100 K.", "rev-vdW-DF2": 498.0, "r²SCAN+rVV10": 498.0, "optB88-vdW": 473.0, "RPBE": 473.0}, {"member": "Rh(211)", "note": "With shared crowding, 523 K. In the model all sites are alike, and each fragment and top has the best place that was found, so on this face every site can act as the step's edge, and the terraces have no paths of their own. As the precursor lands, a ligand already lets go of much of its hold on the metal, so its binding includes that, and its first barriers aren't those of the whole molecule. Whether a search finds such a form is partly chance, and can make similar precursors' binding differ by over 2 eV. The precursor's carbon has no sink in the model's main runs, so any that stays shuts the face, and limits the growth by assumption. A lack of deposition by the precursor alone, or a window's upper end, is therefore no sign that it's stable. In the other limit, if its carbon can also become graphite with no barrier, which may be too easy, the precursor alone first goes on depositing at 200 °C in rev-vdW-DF2. Only bare C atoms and chains become graphite, so any other fragments can jam the face, and delay that by over 100 K.", "rev-vdW-DF2": 723.0, "r²SCAN+rVV10": 748.0, "optB88-vdW": 548.0, "RPBE": 723.0}], "agreement": {"margin": 25.0, "all methods but RPBE": {"on_each_member's_sign": {"agree": 2, "disagree": 0}, "on_each_pair's_order": {"agree": 1, "disagree": 0}}, "all methods": {"on_each_member's_sign": {"agree": 2, "disagree": 0}, "on_each_pair's_order": {"agree": 1, "disagree": 0}}, "r²SCAN+rVV10 against rev-vdW-DF2": {"on_each_member's_sign": {"agree": 2, "disagree": 0}, "on_each_pair's_order": {"agree": 1, "disagree": 0}, "mean_difference": 12.5, "mean_absolute_difference_as_percent_of_the_mean_size": 2.0, "mean_absolute_difference_in_changes_between_members_as_percent_of_their_mean_size": 11.1}, "optB88-vdW against rev-vdW-DF2": {"on_each_member's_sign": {"agree": 2, "disagree": 0}, "on_each_pair's_order": {"agree": 1, "disagree": 0}, "mean_difference": -100.0, "mean_absolute_difference_as_percent_of_the_mean_size": 16.4, "mean_absolute_difference_in_changes_between_members_as_percent_of_their_mean_size": 66.7}, "RPBE against rev-vdW-DF2": {"on_each_member's_sign": {"agree": 2, "disagree": 0}, "on_each_pair's_order": {"agree": 1, "disagree": 0}, "mean_difference": -12.5, "mean_absolute_difference_as_percent_of_the_mean_size": 2.0, "mean_absolute_difference_in_changes_between_members_as_percent_of_their_mean_size": 11.1}}}, {"quantity": "the lowest temperature at which one dose of the precursor by itself leaves a C atom a nm² in broken ligands, in K", "methods_and_checks": ["Our own mean-field simulations of thermal ALD on one face of the film, every 25 °C from 50 to 650 °C, with rate constants from plane-wave DFT: rev-vdW-DF2's structures and vibrations, and each functional's single points. Doses are 10 Pa of the precursor for 2 s and 100 Pa of each co-reactant for 10 s. optB88-vdW is close kin to rev-vdW-DF2, and RPBE has no dispersion, which can give a molecule a false barrier to landing. The model has only the film's own surface and buries free carbon only where a quantity says so, so it can miss the decomposition that ends a real window. It assumes that by-products never return, so that an uphill cycle can run, that a dose of Si or B limits itself, and that just one layer of a compound film can react in a cycle, and mixes freely. It also assumes that H and a co-reactant's own species don't crowd the precursor's, though in DFT's layers they do. Many windows rest on that, so a note gives rev-vdW-DF2's value with shared crowding where it differs. Each cycle has its own list of steps, whose choice can change a carbon-bearing precursor's growth hundreds of times, and decide whether there is any. A full layer can jam, since a step's products need their whole size in it, which can give a false lack of growth. Growth can be very sensitive to those sizes: making one residue 7% smaller cut one cycle's a hundredfold, and giving fragments that differ only in H their own sizes, in place of one, moved some onsets by over 200 K, in several functionals alike. Growth counts as the film's where it's near its composition, the precursor doesn't go on depositing with its residues, and no one foreign solid stays favoured, with over one atom a nm² of its foreign elements on the face, through all the doses (in unlimited growth, the precursor's) of the last cycle, or of most of the last ones where they swing. One usually is after some dose, so a real film may be impure. Growth doesn't count as self-limited where a longer dose of the precursor, or of a co-reactant with Al or Zn, was found to raise the deposit steeply, to several layers. All four functionals put every checked deposition from a halide, a carbonyl or RuO4 too far uphill, by about half of its enthalpy's mean size, so a lack of growth, or etching, may be false even where they agree. This model missed our pass mark against published processes (70% of each outcome right, and temperatures within 50 K, better than guessing their median and 75% in order). So did an earlier version, whose cases guided its changes. It ran at its own doses, on flat faces, and is fitted to no case, but wasn't built blind to any. Growth counted, self-limited or not, at any temperature that the paper tried, unless one foreign solid stayed favoured. The figures are rev-vdW-DF2's. Its new cases are too few for a pass. Of 6 processes that grew the metal, it grew it in 3, but all of those are just old cases with one more dose. In 6 that grew an oxide or a nitride, it grew no metal, but nothing else either. For 7 precursors, its temperatures of decomposition were a mean 219 K from the published ones (42% of the absolute temperature; +162 K with its sign), or 120 K (23%; +40 K) if their carbon can become graphite, against 85 K for guessing their median. Many of the published ones are only upper bounds, and one is disputed. On the old cases, which are no test of the changes, it grew the metal in 19 of the 24 that did (RPBE in 4, and rev-vdW-DF2 in 2 if every adsorbate crowds every other), and wrongly in 3 of the 11 that didn't. It was off by 78 K (16%; +58 K) in 18 lowest reported temperatures of growth, against 47 K for guessing, and by 267 K (50%; +255 K) in 8 of decomposition, or 126 K (24%; +37 K) with graphite, against 86 K. Temperatures outside 50 to 650 °C count as those ends, and without graphite 9 of the 15 precursors didn't decompose below 650 °C. Most of the processes that grew the metal burn the ligands of Ru, Rh or Ir, and none confirms the model's growth from a chloride, or of a silicide or an aluminide. The model also missed our pass mark on published processes for Co, Cu, Ni, Pt, W and four nitrides, with no silicide or aluminide among them. They were listed beforehand, but the model was then changed after runs on closely related cycles, and a few weren't calculated. In rev-vdW-DF2 it grew the metal in 13 of 15 that did (7 if every adsorbate crowds every other, and 4 in RPBE), though two of those were only a Cu precursor's own decomposition. The count stayed at 13 until more of nitrogen's steps were added, which made it 14, but that came after these results had been seen, so the gain is no test. It grew the metal in just 2 of 12 more that had been set aside as poorer tests. It grew a conducting nitride in 2 of 10 that did, and only from 450 °C. Of 28 that gave an oxide, another nitride or nothing, it wrongly grew the conductor in 11 (4 with that crowding), and nothing in 14. With O₂ or O₃ as the only co-reactant, all 12 processes of Co, Cu, Ni and W really gave oxides, but it gave the metal in 7. It was off by a mean 122 K (23% of the absolute temperature; +89 K with its sign) in 11 lowest reported temperatures of growth, most of all on the nitrides, against 79 K for guessing their median. In 11 temperatures of decomposition, many only bounds and none on Cu or Ni, it was off by 264 K (51%; +264 K), or 135 K (26%; +84 K) with graphite, against 66 K. Those figures count as 650 °C the 2 that didn't grow below that, and the 7 that didn't decompose (1 with graphite)."], "members": [{"member": "Rh(100)", "note": "Perhaps lower in rev-vdW-DF2, r²SCAN+rVV10, optB88-vdW and RPBE. The precursor's carbon has no sink in the model's main runs, so any that stays shuts the face, and limits the growth by assumption. A lack of deposition by the precursor alone, or a window's upper end, is therefore no sign that it's stable. In the other limit, if its carbon can also become graphite with no barrier, which may be too easy, the precursor alone first goes on depositing at 175 °C in rev-vdW-DF2. Only bare C atoms and chains become graphite, so any other fragments can jam the face, and delay that by over 100 K. Near or below the simulated amounts of C*, DFT's layers rebuild the face or react, so their saturation is unsure, and a real face may go on reacting.", "rev-vdW-DF2": 323.0, "r²SCAN+rVV10": 323.0, "optB88-vdW": 323.0, "RPBE": 323.0}, {"member": "Rh(111)", "note": "Perhaps lower in rev-vdW-DF2, r²SCAN+rVV10, optB88-vdW and RPBE. The precursor's carbon has no sink in the model's main runs, so any that stays shuts the face, and limits the growth by assumption. A lack of deposition by the precursor alone, or a window's upper end, is therefore no sign that it's stable. In the other limit, if its carbon can also become graphite with no barrier, which may be too easy, the precursor alone first goes on depositing at 200 °C in rev-vdW-DF2. Only bare C atoms and chains become graphite, so any other fragments can jam the face, and delay that by over 100 K.", "rev-vdW-DF2": 323.0, "r²SCAN+rVV10": 323.0, "optB88-vdW": 323.0, "RPBE": 323.0}, {"member": "Rh(211)", "note": "Perhaps lower in rev-vdW-DF2, r²SCAN+rVV10, optB88-vdW and RPBE. In the model all sites are alike, and each fragment and top has the best place that was found, so on this face every site can act as the step's edge, and the terraces have no paths of their own. As the precursor lands, a ligand already lets go of much of its hold on the metal, so its binding includes that, and its first barriers aren't those of the whole molecule. Whether a search finds such a form is partly chance, and can make similar precursors' binding differ by over 2 eV. The precursor's carbon has no sink in the model's main runs, so any that stays shuts the face, and limits the growth by assumption. A lack of deposition by the precursor alone, or a window's upper end, is therefore no sign that it's stable. In the other limit, if its carbon can also become graphite with no barrier, which may be too easy, the precursor alone first goes on depositing at 200 °C in rev-vdW-DF2. Only bare C atoms and chains become graphite, so any other fragments can jam the face, and delay that by over 100 K.", "rev-vdW-DF2": 323.0, "r²SCAN+rVV10": 323.0, "optB88-vdW": 323.0, "RPBE": 323.0}], "agreement": {"margin": 25.0, "all methods but RPBE": {"on_each_member's_sign": {"agree": 3, "disagree": 0}, "on_each_pair's_order": {"agree": 0, "disagree": 0, "too_close_to_tell": 3}}, "all methods": {"on_each_member's_sign": {"agree": 3, "disagree": 0}, "on_each_pair's_order": {"agree": 0, "disagree": 0, "too_close_to_tell": 3}}, "r²SCAN+rVV10 against rev-vdW-DF2": {"on_each_member's_sign": {"agree": 3, "disagree": 0}, "on_each_pair's_order": {"agree": 0, "disagree": 0, "too_close_to_tell": 3}, "mean_difference": 0.0, "mean_absolute_difference_as_percent_of_the_mean_size": 0.0, "mean_absolute_difference_in_changes_between_members_as_percent_of_their_mean_size": null}, "optB88-vdW against rev-vdW-DF2": {"on_each_member's_sign": {"agree": 3, "disagree": 0}, "on_each_pair's_order": {"agree": 0, "disagree": 0, "too_close_to_tell": 3}, "mean_difference": 0.0, "mean_absolute_difference_as_percent_of_the_mean_size": 0.0, "mean_absolute_difference_in_changes_between_members_as_percent_of_their_mean_size": null}, "RPBE against rev-vdW-DF2": {"on_each_member's_sign": {"agree": 3, "disagree": 0}, "on_each_pair's_order": {"agree": 0, "disagree": 0, "too_close_to_tell": 3}, "mean_difference": 0.0, "mean_absolute_difference_as_percent_of_the_mean_size": 0.0, "mean_absolute_difference_in_changes_between_members_as_percent_of_their_mean_size": null}}}, {"quantity": "the lowest temperature at which the precursor by itself goes on depositing if its carbon can also become graphite with no barrier, in K", "methods_and_checks": ["Our own mean-field simulations of thermal ALD on one face of the film, every 25 °C from 50 to 650 °C, with rate constants from plane-wave DFT: rev-vdW-DF2's structures and vibrations, and each functional's single points. Doses are 10 Pa of the precursor for 2 s and 100 Pa of each co-reactant for 10 s. optB88-vdW is close kin to rev-vdW-DF2, and RPBE has no dispersion, which can give a molecule a false barrier to landing. The model has only the film's own surface and buries free carbon only where a quantity says so, so it can miss the decomposition that ends a real window. It assumes that by-products never return, so that an uphill cycle can run, that a dose of Si or B limits itself, and that just one layer of a compound film can react in a cycle, and mixes freely. It also assumes that H and a co-reactant's own species don't crowd the precursor's, though in DFT's layers they do. Many windows rest on that, so a note gives rev-vdW-DF2's value with shared crowding where it differs. Each cycle has its own list of steps, whose choice can change a carbon-bearing precursor's growth hundreds of times, and decide whether there is any. A full layer can jam, since a step's products need their whole size in it, which can give a false lack of growth. Growth can be very sensitive to those sizes: making one residue 7% smaller cut one cycle's a hundredfold, and giving fragments that differ only in H their own sizes, in place of one, moved some onsets by over 200 K, in several functionals alike. Growth counts as the film's where it's near its composition, the precursor doesn't go on depositing with its residues, and no one foreign solid stays favoured, with over one atom a nm² of its foreign elements on the face, through all the doses (in unlimited growth, the precursor's) of the last cycle, or of most of the last ones where they swing. One usually is after some dose, so a real film may be impure. Growth doesn't count as self-limited where a longer dose of the precursor, or of a co-reactant with Al or Zn, was found to raise the deposit steeply, to several layers. All four functionals put every checked deposition from a halide, a carbonyl or RuO4 too far uphill, by about half of its enthalpy's mean size, so a lack of growth, or etching, may be false even where they agree. This model missed our pass mark against published processes (70% of each outcome right, and temperatures within 50 K, better than guessing their median and 75% in order). So did an earlier version, whose cases guided its changes. It ran at its own doses, on flat faces, and is fitted to no case, but wasn't built blind to any. Growth counted, self-limited or not, at any temperature that the paper tried, unless one foreign solid stayed favoured. The figures are rev-vdW-DF2's. Its new cases are too few for a pass. Of 6 processes that grew the metal, it grew it in 3, but all of those are just old cases with one more dose. In 6 that grew an oxide or a nitride, it grew no metal, but nothing else either. For 7 precursors, its temperatures of decomposition were a mean 219 K from the published ones (42% of the absolute temperature; +162 K with its sign), or 120 K (23%; +40 K) if their carbon can become graphite, against 85 K for guessing their median. Many of the published ones are only upper bounds, and one is disputed. On the old cases, which are no test of the changes, it grew the metal in 19 of the 24 that did (RPBE in 4, and rev-vdW-DF2 in 2 if every adsorbate crowds every other), and wrongly in 3 of the 11 that didn't. It was off by 78 K (16%; +58 K) in 18 lowest reported temperatures of growth, against 47 K for guessing, and by 267 K (50%; +255 K) in 8 of decomposition, or 126 K (24%; +37 K) with graphite, against 86 K. Temperatures outside 50 to 650 °C count as those ends, and without graphite 9 of the 15 precursors didn't decompose below 650 °C. Most of the processes that grew the metal burn the ligands of Ru, Rh or Ir, and none confirms the model's growth from a chloride, or of a silicide or an aluminide. The model also missed our pass mark on published processes for Co, Cu, Ni, Pt, W and four nitrides, with no silicide or aluminide among them. They were listed beforehand, but the model was then changed after runs on closely related cycles, and a few weren't calculated. In rev-vdW-DF2 it grew the metal in 13 of 15 that did (7 if every adsorbate crowds every other, and 4 in RPBE), though two of those were only a Cu precursor's own decomposition. The count stayed at 13 until more of nitrogen's steps were added, which made it 14, but that came after these results had been seen, so the gain is no test. It grew the metal in just 2 of 12 more that had been set aside as poorer tests. It grew a conducting nitride in 2 of 10 that did, and only from 450 °C. Of 28 that gave an oxide, another nitride or nothing, it wrongly grew the conductor in 11 (4 with that crowding), and nothing in 14. With O₂ or O₃ as the only co-reactant, all 12 processes of Co, Cu, Ni and W really gave oxides, but it gave the metal in 7. It was off by a mean 122 K (23% of the absolute temperature; +89 K with its sign) in 11 lowest reported temperatures of growth, most of all on the nitrides, against 79 K for guessing their median. In 11 temperatures of decomposition, many only bounds and none on Cu or Ni, it was off by 264 K (51%; +264 K), or 135 K (26%; +84 K) with graphite, against 66 K. Those figures count as 650 °C the 2 that didn't grow below that, and the 7 that didn't decompose (1 with graphite)."], "members": [{"member": "Rh(100)", "note": "With shared crowding, 498 K. The precursor's carbon has no sink in the model's main runs, so any that stays shuts the face, and limits the growth by assumption. A lack of deposition by the precursor alone, or a window's upper end, is therefore no sign that it's stable. In the other limit, if its carbon can also become graphite with no barrier, which may be too easy, the precursor alone first goes on depositing at 175 °C in rev-vdW-DF2. Only bare C atoms and chains become graphite, so any other fragments can jam the face, and delay that by over 100 K. Near or below the simulated amounts of C*, DFT's layers rebuild the face or react, so their saturation is unsure, and a real face may go on reacting.", "rev-vdW-DF2": 448.0, "r²SCAN+rVV10": 448.0, "optB88-vdW": 448.0, "RPBE": 473.0}, {"member": "Rh(111)", "note": "The precursor's carbon has no sink in the model's main runs, so any that stays shuts the face, and limits the growth by assumption. A lack of deposition by the precursor alone, or a window's upper end, is therefore no sign that it's stable. In the other limit, if its carbon can also become graphite with no barrier, which may be too easy, the precursor alone first goes on depositing at 200 °C in rev-vdW-DF2. Only bare C atoms and chains become graphite, so any other fragments can jam the face, and delay that by over 100 K.", "rev-vdW-DF2": 473.0, "r²SCAN+rVV10": 498.0, "optB88-vdW": 448.0, "RPBE": 448.0}, {"member": "Rh(211)", "note": "In the model all sites are alike, and each fragment and top has the best place that was found, so on this face every site can act as the step's edge, and the terraces have no paths of their own. As the precursor lands, a ligand already lets go of much of its hold on the metal, so its binding includes that, and its first barriers aren't those of the whole molecule. Whether a search finds such a form is partly chance, and can make similar precursors' binding differ by over 2 eV. The precursor's carbon has no sink in the model's main runs, so any that stays shuts the face, and limits the growth by assumption. A lack of deposition by the precursor alone, or a window's upper end, is therefore no sign that it's stable. In the other limit, if its carbon can also become graphite with no barrier, which may be too easy, the precursor alone first goes on depositing at 200 °C in rev-vdW-DF2. Only bare C atoms and chains become graphite, so any other fragments can jam the face, and delay that by over 100 K.", "rev-vdW-DF2": 473.0, "r²SCAN+rVV10": 473.0, "optB88-vdW": 498.0, "RPBE": 448.0}], "agreement": {"margin": 25.0, "all methods but RPBE": {"on_each_member's_sign": {"agree": 3, "disagree": 0}, "on_each_pair's_order": {"agree": 0, "disagree": 0, "too_close_to_tell": 3}}, "all methods": {"on_each_member's_sign": {"agree": 3, "disagree": 0}, "on_each_pair's_order": {"agree": 0, "disagree": 0, "too_close_to_tell": 3}}, "r²SCAN+rVV10 against rev-vdW-DF2": {"on_each_member's_sign": {"agree": 3, "disagree": 0}, "on_each_pair's_order": {"agree": 0, "disagree": 0, "too_close_to_tell": 3}, "mean_difference": 8.33, "mean_absolute_difference_as_percent_of_the_mean_size": 1.8, "mean_absolute_difference_in_changes_between_members_as_percent_of_their_mean_size": null}, "optB88-vdW against rev-vdW-DF2": {"on_each_member's_sign": {"agree": 3, "disagree": 0}, "on_each_pair's_order": {"agree": 0, "disagree": 0, "too_close_to_tell": 3}, "mean_difference": 0.0, "mean_absolute_difference_as_percent_of_the_mean_size": 3.6, "mean_absolute_difference_in_changes_between_members_as_percent_of_their_mean_size": null}, "RPBE against rev-vdW-DF2": {"on_each_member's_sign": {"agree": 3, "disagree": 0}, "on_each_pair's_order": {"agree": 0, "disagree": 0, "too_close_to_tell": 3}, "mean_difference": -8.33, "mean_absolute_difference_as_percent_of_the_mean_size": 5.4, "mean_absolute_difference_in_changes_between_members_as_percent_of_their_mean_size": null}}}, {"quantity": "the width of the film's window of self-limited growth up to 400 °C, in K (25 for each temperature in it)", "methods_and_checks": ["Our own mean-field simulations of thermal ALD on one face of the film, every 25 °C from 50 to 650 °C, with rate constants from plane-wave DFT: rev-vdW-DF2's structures and vibrations, and each functional's single points. Doses are 10 Pa of the precursor for 2 s and 100 Pa of each co-reactant for 10 s. optB88-vdW is close kin to rev-vdW-DF2, and RPBE has no dispersion, which can give a molecule a false barrier to landing. The model has only the film's own surface and buries free carbon only where a quantity says so, so it can miss the decomposition that ends a real window. It assumes that by-products never return, so that an uphill cycle can run, that a dose of Si or B limits itself, and that just one layer of a compound film can react in a cycle, and mixes freely. It also assumes that H and a co-reactant's own species don't crowd the precursor's, though in DFT's layers they do. Many windows rest on that, so a note gives rev-vdW-DF2's value with shared crowding where it differs. Each cycle has its own list of steps, whose choice can change a carbon-bearing precursor's growth hundreds of times, and decide whether there is any. A full layer can jam, since a step's products need their whole size in it, which can give a false lack of growth. Growth can be very sensitive to those sizes: making one residue 7% smaller cut one cycle's a hundredfold, and giving fragments that differ only in H their own sizes, in place of one, moved some onsets by over 200 K, in several functionals alike. Growth counts as the film's where it's near its composition, the precursor doesn't go on depositing with its residues, and no one foreign solid stays favoured, with over one atom a nm² of its foreign elements on the face, through all the doses (in unlimited growth, the precursor's) of the last cycle, or of most of the last ones where they swing. One usually is after some dose, so a real film may be impure. Growth doesn't count as self-limited where a longer dose of the precursor, or of a co-reactant with Al or Zn, was found to raise the deposit steeply, to several layers. All four functionals put every checked deposition from a halide, a carbonyl or RuO4 too far uphill, by about half of its enthalpy's mean size, so a lack of growth, or etching, may be false even where they agree. This model missed our pass mark against published processes (70% of each outcome right, and temperatures within 50 K, better than guessing their median and 75% in order). So did an earlier version, whose cases guided its changes. It ran at its own doses, on flat faces, and is fitted to no case, but wasn't built blind to any. Growth counted, self-limited or not, at any temperature that the paper tried, unless one foreign solid stayed favoured. The figures are rev-vdW-DF2's. Its new cases are too few for a pass. Of 6 processes that grew the metal, it grew it in 3, but all of those are just old cases with one more dose. In 6 that grew an oxide or a nitride, it grew no metal, but nothing else either. For 7 precursors, its temperatures of decomposition were a mean 219 K from the published ones (42% of the absolute temperature; +162 K with its sign), or 120 K (23%; +40 K) if their carbon can become graphite, against 85 K for guessing their median. Many of the published ones are only upper bounds, and one is disputed. On the old cases, which are no test of the changes, it grew the metal in 19 of the 24 that did (RPBE in 4, and rev-vdW-DF2 in 2 if every adsorbate crowds every other), and wrongly in 3 of the 11 that didn't. It was off by 78 K (16%; +58 K) in 18 lowest reported temperatures of growth, against 47 K for guessing, and by 267 K (50%; +255 K) in 8 of decomposition, or 126 K (24%; +37 K) with graphite, against 86 K. Temperatures outside 50 to 650 °C count as those ends, and without graphite 9 of the 15 precursors didn't decompose below 650 °C. Most of the processes that grew the metal burn the ligands of Ru, Rh or Ir, and none confirms the model's growth from a chloride, or of a silicide or an aluminide. The model also missed our pass mark on published processes for Co, Cu, Ni, Pt, W and four nitrides, with no silicide or aluminide among them. They were listed beforehand, but the model was then changed after runs on closely related cycles, and a few weren't calculated. In rev-vdW-DF2 it grew the metal in 13 of 15 that did (7 if every adsorbate crowds every other, and 4 in RPBE), though two of those were only a Cu precursor's own decomposition. The count stayed at 13 until more of nitrogen's steps were added, which made it 14, but that came after these results had been seen, so the gain is no test. It grew the metal in just 2 of 12 more that had been set aside as poorer tests. It grew a conducting nitride in 2 of 10 that did, and only from 450 °C. Of 28 that gave an oxide, another nitride or nothing, it wrongly grew the conductor in 11 (4 with that crowding), and nothing in 14. With O₂ or O₃ as the only co-reactant, all 12 processes of Co, Cu, Ni and W really gave oxides, but it gave the metal in 7. It was off by a mean 122 K (23% of the absolute temperature; +89 K with its sign) in 11 lowest reported temperatures of growth, most of all on the nitrides, against 79 K for guessing their median. In 11 temperatures of decomposition, many only bounds and none on Cu or Ni, it was off by 264 K (51%; +264 K), or 135 K (26%; +84 K) with graphite, against 66 K. Those figures count as 650 °C the 2 that didn't grow below that, and the 7 that didn't decompose (1 with graphite)."], "members": [{"member": "Rh(100)", "note": "The precursor's carbon has no sink in the model's main runs, so any that stays shuts the face, and limits the growth by assumption. A lack of deposition by the precursor alone, or a window's upper end, is therefore no sign that it's stable. In the other limit, if its carbon can also become graphite with no barrier, which may be too easy, the precursor alone first goes on depositing at 175 °C in rev-vdW-DF2. Only bare C atoms and chains become graphite, so any other fragments can jam the face, and delay that by over 100 K. Near or below the simulated amounts of C*, DFT's layers rebuild the face or react, so their saturation is unsure, and a real face may go on reacting.", "rev-vdW-DF2": 0.0, "r²SCAN+rVV10": 0.0, "optB88-vdW": 0.0, "RPBE": 0.0}, {"member": "Rh(111)", "note": "The precursor's carbon has no sink in the model's main runs, so any that stays shuts the face, and limits the growth by assumption. A lack of deposition by the precursor alone, or a window's upper end, is therefore no sign that it's stable. In the other limit, if its carbon can also become graphite with no barrier, which may be too easy, the precursor alone first goes on depositing at 200 °C in rev-vdW-DF2. Only bare C atoms and chains become graphite, so any other fragments can jam the face, and delay that by over 100 K.", "rev-vdW-DF2": 0.0, "r²SCAN+rVV10": 0.0, "optB88-vdW": 0.0, "RPBE": 0.0}, {"member": "Rh(211)", "note": "In the model all sites are alike, and each fragment and top has the best place that was found, so on this face every site can act as the step's edge, and the terraces have no paths of their own. As the precursor lands, a ligand already lets go of much of its hold on the metal, so its binding includes that, and its first barriers aren't those of the whole molecule. Whether a search finds such a form is partly chance, and can make similar precursors' binding differ by over 2 eV. The precursor's carbon has no sink in the model's main runs, so any that stays shuts the face, and limits the growth by assumption. A lack of deposition by the precursor alone, or a window's upper end, is therefore no sign that it's stable. In the other limit, if its carbon can also become graphite with no barrier, which may be too easy, the precursor alone first goes on depositing at 200 °C in rev-vdW-DF2. Only bare C atoms and chains become graphite, so any other fragments can jam the face, and delay that by over 100 K.", "rev-vdW-DF2": 0.0, "r²SCAN+rVV10": 0.0, "optB88-vdW": 0.0, "RPBE": 0.0}], "agreement": {"margin": 25.0, "all methods but RPBE": {"on_each_member's_sign": {"agree": 0, "disagree": 0, "too_close_to_tell": 3}, "on_each_pair's_order": {"agree": 0, "disagree": 0, "too_close_to_tell": 3}}, "all methods": {"on_each_member's_sign": {"agree": 0, "disagree": 0, "too_close_to_tell": 3}, "on_each_pair's_order": {"agree": 0, "disagree": 0, "too_close_to_tell": 3}}, "r²SCAN+rVV10 against rev-vdW-DF2": {"on_each_member's_sign": {"agree": 0, "disagree": 0, "too_close_to_tell": 3}, "on_each_pair's_order": {"agree": 0, "disagree": 0, "too_close_to_tell": 3}, "mean_difference": 0.0, "mean_absolute_difference_as_percent_of_the_mean_size": null, "mean_absolute_difference_in_changes_between_members_as_percent_of_their_mean_size": null}, "optB88-vdW against rev-vdW-DF2": {"on_each_member's_sign": {"agree": 0, "disagree": 0, "too_close_to_tell": 3}, "on_each_pair's_order": {"agree": 0, "disagree": 0, "too_close_to_tell": 3}, "mean_difference": 0.0, "mean_absolute_difference_as_percent_of_the_mean_size": null, "mean_absolute_difference_in_changes_between_members_as_percent_of_their_mean_size": null}, "RPBE against rev-vdW-DF2": {"on_each_member's_sign": {"agree": 0, "disagree": 0, "too_close_to_tell": 3}, "on_each_pair's_order": {"agree": 0, "disagree": 0, "too_close_to_tell": 3}, "mean_difference": 0.0, "mean_absolute_difference_as_percent_of_the_mean_size": null, "mean_absolute_difference_in_changes_between_members_as_percent_of_their_mean_size": null}}}]}